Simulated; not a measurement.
{"formula": "La5CoSi2", "space_group": "Pbam", "property": "orbital make-up of the electronic states", "method": {"name": "r²SCAN, with Löwdin's projections of the states", "program": "our DFT code", "known_error": "In our tests on 61 crystals, our DFT code and VASP agreed within 0.05 eV on a centre and 1 point on a share nine times in ten, but another choice of orbitals often changes a share by 10 to 60% of itself, and typically moves a centre by 0.1 eV, or by 0.3 for an early metal's d and 0.7 for a metal's p."}, "notes": ["Our DFT code projects the states on free atoms' orbitals, made orthogonal by Löwdin's method, and our own script averages over energy, so counts and shares are approximate.", "A shell's centre is the mean energy of the middle 80% of its filled states, over all its element's atoms, and its marks are the means around their 10% and 90% points. Its count includes its share of the bonds, so a formally empty shell has one too.", "Energies are from the Fermi level, and states are counted down to −12 eV, or −17 for La 5d and Si 3p. A shell may have gaps between its marks, so its centre is a mean and needn't be a level. Weight in a distant band can pull a mark far out, and the centre too.", "Densities of states are of both spins, and are converged to about 5%, except beside narrow peaks and in dips. Those at the Fermi level are averaged over about 0.1 eV, so beside a steep edge they take in its tail.", "The rest of the states lies in shells that aren't named, such as most elements' outer s, or in no orbital, as between the atoms. Most metals' empty p shells aren't projected on, so their neighbours' counts and shares take in part of that weight.", "The d shell of La is wide enough to take in part of the neighbours' states, so its weight in the filled states and at the Fermi level can be too high.", "The f shell of La is empty in the free atom, so its count is mixed in from other states, and its weight in the filled states and at the Fermi level depends much on the projection."], "values": {"filled_shells": {"La 5d": {"electrons_per_atom": 2.2, "centre_eV": -1.64, "lower_mark_eV": -4.4, "upper_mark_eV": -0.3}, "La 4f": {"electrons_per_atom": 0.2, "centre_eV": -1.28, "lower_mark_eV": -2.7, "upper_mark_eV": -0.3}, "Co 3d": {"electrons_per_atom": 7.9, "centre_eV": -1.8, "lower_mark_eV": -2.2, "upper_mark_eV": -1.2}, "Si 3p": {"electrons_per_atom": 3.0, "centre_eV": -1.57, "lower_mark_eV": -2.6, "upper_mark_eV": -0.7}}, "states_at_the_fermi_level_per_eV_per_atom": 0.7, "mean_states_per_eV_per_atom_in_ranges_from_the_fermi_level": {"−1.5 to 0 eV": 0.95, "−0.3 to 0 eV": 0.61, "0 to 0.3 eV": 0.84, "0 to 1.5 eV": 1.04}, "shares_at_the_fermi_level_percent": {"La 5d": 66, "Si 3p": 8, "La 4f": 7, "Co 3d": 5, "the rest": 13}, "states_at_the_fermi_level_per_eV_per_atom_of_its_element": {"La 5d": 0.74, "La 4f": 0.08, "Co 3d": 0.28, "Si 3p": 0.24}}, "structure": {"cell": {"a": 8.042, "b": 11.949, "c": 4.676}, "sites": [["La", "2a", 0, 0, 0], ["La", "4g", 0.124, 0.3044, 0], ["La", "4h", 0.1999, 0.5712, 0.5], ["Co", "2c", 0, 0.5, 0], ["Si", "4h", 0.0861, 0.8314, 0.5]], "relaxed_in": "r²SCAN", "starting_structure": "a guess, made by putting other elements into another crystal's structure, and relaxing or resizing it with learned potentials"}, "ground_state": {"method": "r²SCAN", "program": "our DFT code", "energy_above_hull_meV_per_atom": 0, "magnetic_order": "none"}, "notes_on_the_results": {"notes": ["Within 1.5 eV of the Fermi level the density of states, per eV and atom and averaged over about 0.1 eV, is highest (1.85) at −1.45 eV. It stays above half of that from −2.43 to −0.88 eV, which reaches beyond those 1.5 eV. Within 1.5 eV of the Fermi level it is lowest (0.58) at −0.10 eV."]}, "run_times": {"this_property": ["Our DFT code, r²SCAN single point with density of states (16 atoms, 120 k-points, 672-point k-mesh for the density of states): 79 s on 16 vCPUs (AMD EPYC)."]}}